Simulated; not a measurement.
{"series": "Adsorption of compounds of Ru on amorphous HfO₂ with 6.7 F per nm²", "what_changes": "the ligands", "about": "These values are gathered from the members' own records, and the series may have further members that aren't given here. A pair of members is compared in the methods that have both. The methods disagree on it if two put it in opposite orders, each by more than any stated margin, and it's otherwise too close to tell if one is within that margin. Signs are counted likewise. A percentage is null where the mean size is within the margin. Agreement between methods doesn't show that they're right.", "quantities": [{"quantity": "adsorption energy, in eV", "methods_and_checks": ["Plane-wave PAW DFT, with one adsorbate in a periodic slab's cell. A learned potential proposed the poses, r²SCAN+rVV10 relaxed the best, and the other functionals took its lowest structure, which they relaxed again on metals and left as it was elsewhere, so another form may be lower in them. Each value is for the lowest structure found in which the adsorbate stays whole, counted from the clean slab and the free adsorbate, and is negative for binding. A member that reacted in every start, or in effect in its lowest structure, is missing. Reactions weren't searched for and no barrier was calculated, so a member with no remark on a lower product may be only metastable too. Members can also differ in their cell, as each one's coverage shows, and unlike surfaces in their slab's thickness and in how fully they're ended."], "members": [{"member": "RuO4", "note": "0.8 per nm²; O bonded to the surface's Hf at 2.43 Å, reaching below the outermost atoms; counted from a metastable form of the clean slab; its class is unchecked against measurements; its own record has a doubt", "r²SCAN+rVV10": -1.06, "rev-vdW-DF2": -0.76, "RPBE-D3": -0.76, "HSE06-D3": -0.9}, {"member": "RuCp2", "note": "0.8 per nm²; Ru bonded to the surface's Hf at 3.57 Å, reaching below the outermost atoms; counted from a metastable form of the clean slab; its class is unchecked against measurements", "r²SCAN+rVV10": -1.1, "rev-vdW-DF2": -0.83, "RPBE-D3": -1.02, "HSE06-D3": -1.27, "ωB97M-V": -1.19}, {"member": "Ru(EtCp)2", "note": "0.8 per nm²; C bonded to the surface's Hf at 2.87 Å, reaching below the outermost atoms; counted from a metastable form of the clean slab; its class is unchecked against measurements", "r²SCAN+rVV10": -1.44, "rev-vdW-DF2": -1.11, "RPBE-D3": -1.23, "HSE06-D3": -1.6, "ωB97M-V": -1.53}], "agreement": {"margin": 0.05, "all methods": {"on_each_member's_sign": {"agree": 3, "disagree": 0}, "on_each_pair's_order": {"agree": 2, "disagree": 0, "too_close_to_tell": 1}}, "rev-vdW-DF2 against r²SCAN+rVV10": {"on_each_member's_sign": {"agree": 3, "disagree": 0}, "on_each_pair's_order": {"agree": 2, "disagree": 0, "too_close_to_tell": 1}, "mean_difference": 0.3, "mean_absolute_difference_as_percent_of_the_mean_size": 25.0, "mean_absolute_difference_in_changes_between_members_as_percent_of_their_mean_size": 15.8}, "RPBE-D3 against r²SCAN+rVV10": {"on_each_member's_sign": {"agree": 3, "disagree": 0}, "on_each_pair's_order": {"agree": 2, "disagree": 0, "too_close_to_tell": 1}, "mean_difference": 0.197, "mean_absolute_difference_as_percent_of_the_mean_size": 16.4, "mean_absolute_difference_in_changes_between_members_as_percent_of_their_mean_size": 57.9}, "HSE06-D3 against r²SCAN+rVV10": {"on_each_member's_sign": {"agree": 3, "disagree": 0}, "on_each_pair's_order": {"agree": 2, "disagree": 0, "too_close_to_tell": 1}, "mean_difference": -0.0567, "mean_absolute_difference_as_percent_of_the_mean_size": 13.6, "mean_absolute_difference_in_changes_between_members_as_percent_of_their_mean_size": 86.8}, "ωB97M-V against r²SCAN+rVV10": {"on_each_member's_sign": {"agree": 2, "disagree": 0}, "on_each_pair's_order": {"agree": 1, "disagree": 0}, "mean_difference": -0.09, "mean_absolute_difference_as_percent_of_the_mean_size": 7.1, "mean_absolute_difference_in_changes_between_members_as_percent_of_their_mean_size": 0.0}}}]}